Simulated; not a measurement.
{"property": "nucleation of a metal on a surface: a small cluster, flat against heaped", "metal": "Al", "atoms": 3, "substrate": "bare TaC(100)", "series": ["Al clusters on bare TaC(100), by the number of atoms", "Clusters of 3 atoms on bare TaC(100), by the metal", "Clusters of 3 Al atoms, by the substrate"], "slab": "The slab was cut from the bulk crystal, with 4 atomic layers. The lowest 2 are held at the bulk's places. Its cell has 104 atoms. ", "method": "Plane-wave PAW DFT, with a dipole correction, a 3×3 k-mesh and 0.15 eV of Gaussian smearing, from which the energies are extrapolated to none. r²SCAN+rVV10 (cutoff 450 eV) chose the structures. RPBE (420 eV) and PBEsol (420 eV) relaxed those again wherever they give a value, with no wider search. All are on r²SCAN+rVV10's lattice. In the DFT code each final energy had a search for lower electronic states with collinear spins, which doesn't try every magnetic order. There is no spin–orbit, zero-point or thermal term, and no vibrations were calculated. The free atom is in each method's lowest state, which needn't be the real atom's.", "search": "The learned potentials PET-MAD-S v1.6.0 and PET-OMat-S v1.0.0 (with D3) and a third one relaxed 370 random, grown and altered starts, and any that split or came within 4.3 Å of its periodic image was dropped. r²SCAN+rVV10 at 450 eV on a 2×2 k-mesh shifted off Γ began to relax 11 of their low structures, and went on with 5, of which 3 had the full settings. A potential also chose some of the relaxations' steps, but every structure here ends on DFT's own forces (at most 0.06 eV/Å, or 0.08 in the other relaxed methods).", "definitions": "A cluster is heaped if an atom sits on top of others, or stands over 1.2 Å above one and clearly further from the slab, so an upright one counts. Any other is called flat, and can be tilted, puckered or even three-dimensional. Either may be a saddle. One under which a bond of the slab has parted counts apart, as reacted. Reactions, alloying and defects weren't searched for. But for their difference, the energies are of the lower of flat and heaped, and a positive binding is a gain.", "known_errors": "This method missed our own marks against measurements. In r²SCAN+rVV10, dimers' binding on metals had a median error of 47% (0.09 eV; always guessing the measured median gives 34%), too strong in 6 of 14, with the right sign in 10 of 11 changes over 0.1 eV. Lone atoms' binding, nearly all on metals, had a median error of 26% (0.53 eV; always guessing the measured median gives 15%), too strong in 21 of 26, with the right sign in 48 of 62 changes over 0.1 eV. Whether the flat cluster of six is the lower gave the observed wetting in 50 of 59 pairs, and wrongly said 'wets' in 9 and 'does not wet' in 0, while guessing that metals alone are wetted gets 50. No nitride, silica or passivated face was among these. A search of twice the effort from another seed, on 25 random pairs of this sort, ended over 0.1 eV lower for 8 of 129 structures and as much higher for 1 (by at most 1.2 eV, or 11% of that one's binding against free atoms). It found 6 forms that the first hadn't, and missed 3. With a denser mesh (and a metal one layer thicker) or a wider sheet, the binding per atom of 12 clusters of four against free atoms moved by at most 0.09 eV (2%). Heaped less flat moved by at most 0.11 eV (10% of its mean size), but for one case whose new search missed the lowest heap, by 2.0 eV.", "energies_eV": {"heaped less flat, for the whole cluster (positive if flat is lower)": {"r²SCAN+rVV10": 1.19, "RPBE": 0.83, "PBEsol": 1.13}, "binding per atom, against lone adatoms": {"r²SCAN+rVV10": 0.27, "RPBE": 0.28, "PBEsol": 0.28}, "binding of the last atom, against a lone adatom": {"r²SCAN+rVV10": 0.27, "RPBE": 0.3, "PBEsol": 0.31}, "energy per atom over the bulk metal": {"r²SCAN+rVV10": 0.12, "RPBE": 0.23, "PBEsol": 0.15}, "binding per atom, against free atoms": {"r²SCAN+rVV10": 3.62, "RPBE": 2.93, "PBEsol": 3.66}}, "agreement_on_the_sign": {"heaped less flat, for the whole cluster (positive if flat is lower)": "all 3 methods agree", "binding per atom, against lone adatoms": "all 3 methods agree"}, "structures_in_r²SCAN+rVV10": {"surface_cell_ang": [[11.35, 0.0], [0.0, 11.35]], "flat": {"shape": "a line", "raised_atoms": 0, "distances_between_neighbours_ang": [2.99, 2.99], "each_atom's_nearest_in_the_slab_ang": ["C 2.02", "C 1.99", "C 2.02"], "heights_over_the_clean_slab's_highest_atom_but_H_ang": [1.93, 1.88, 1.93], "largest_move_of_a_slab_atom_but_H_ang": 0.11, "bader_charge_e": 1.83, "atoms'_Hirshfeld_moments_muB": [0.0, 0.0, 0.0], "moment_of_the_cell_muB": 0.0, "work_function_eV": 4.28, "binding_within_the_cluster_lifted_off_and_frozen_eV": 3.0, "binding_of_that_frozen_cluster_to_the_slab_eV": 7.85, "distance_to_its_periodic_image_ang": 7.2, "atoms_from_its_middle_ang": ["Al 1.66 2.48 0.02", "Al 0.00 0.00 -0.03", "Al -1.66 -2.48 0.02"], "nearest_slab_atoms_ang": ["C 0.00 0.00 -2.03", "C -1.72 -2.58 -2.00", "C 1.72 2.58 -2.00", "Ta 2.24 0.38 -2.03", "Ta -2.24 -0.38 -2.03", "Ta -0.50 2.23 -2.03", "Ta 0.50 -2.23 -2.03", "Ta -3.95 -3.05 -2.03", "Ta 3.95 3.05 -2.03", "Ta 1.31 4.82 -2.03", "Ta -1.31 -4.82 -2.03"]}, "heaped": {"shape": "planar", "raised_atoms": 1, "distances_between_neighbours_ang": [2.61, 2.61, 2.96], "each_atom's_nearest_in_the_slab_ang": ["C 1.98", "C 1.98", "C 4.41"], "heights_over_the_clean_slab's_highest_atom_but_H_ang": [1.9, 1.9, 4.05], "largest_move_of_a_slab_atom_but_H_ang": 0.1, "bader_charge_e": 1.37, "atoms'_Hirshfeld_moments_muB": [0.0, 0.0, 0.0], "moment_of_the_cell_muB": 0.0, "work_function_eV": 4.06, "binding_within_the_cluster_lifted_off_and_frozen_eV": 4.01, "binding_of_that_frozen_cluster_to_the_slab_eV": 5.65, "distance_to_its_periodic_image_ang": 9.0, "atoms_from_its_middle_ang": ["Al -0.83 -1.23 -0.72", "Al 0.83 1.23 -0.72", "Al -0.01 0.01 1.43"], "nearest_slab_atoms_ang": ["C 0.87 1.30 -2.70", "C -0.86 -1.30 -2.70", "Ta 1.37 -0.92 -2.72", "Ta -1.36 0.91 -2.71", "Ta 3.10 1.76 -2.74", "Ta -3.09 -1.76 -2.74", "Ta -0.43 -3.55 -2.75", "Ta 0.44 3.54 -2.75"]}}, "lone_adatom": {"binding_against_the_free_atom_eV": {"r²SCAN+rVV10": 3.35, "RPBE": 2.65, "PBEsol": 3.38}, "in_r²SCAN+rVV10": {"each_atom's_nearest_in_the_slab_ang": ["C 1.99"], "heights_over_the_clean_slab's_highest_atom_but_H_ang": [1.88], "largest_move_of_a_slab_atom_but_H_ang": 0.11, "bader_charge_e": 0.61, "atoms'_Hirshfeld_moments_muB": [0.0], "moment_of_the_cell_muB": 0.0, "work_function_eV": 4.02}}, "free_atom's_unpaired_electrons": {"r²SCAN+rVV10": 1.0, "RPBE": 1.0, "PBEsol": 1.0}, "bulk_metal_cohesive_energy_eV": {"r²SCAN+rVV10": 3.74, "RPBE": 3.16, "PBEsol": 3.81}, "clean_slab_in_r²SCAN+rVV10": {"work_function_eV": 3.57}, "other_runs": "Those of the lone adatom, the clean slab and the other references are in this pair's record of two atoms, and each smaller cluster's in its own.", "run_times": ["relaxations with a learned potential, and not DFT, 3 runs (107 atoms): 1 to 11 s each on one shared H100.", "search for a cluster's structures on the learned potential PET-MAD-S v1.6.0 (107 atoms): 570 s on 8 vCPUs (AMD EPYC).", "search for a cluster's structures on the learned potential PET-OMat-S v1.0.0 (107 atoms): 241 s on 8 vCPUs (AMD EPYC).", "r²SCAN+rVV10 points of a first look at a cluster, in the DFT code, 2 runs (107 atoms): 12 s each on one H100.", "r²SCAN+rVV10 points of a first look at a cluster (first steps chosen on PET-OMat-S v1.0.0, corrected to them), in the DFT code, 6 runs (107 atoms): 18 to 58 s each on one H100.", "r²SCAN+rVV10 points of a first look at a cluster (first steps chosen on PET-MAD-S v1.6.0, corrected to them), in the DFT code, 3 runs (107 atoms): 19 to 28 s each on one H100.", "r²SCAN+rVV10 points that relax a cluster (first steps chosen on PET-OMat-S v1.0.0, corrected to them), in the DFT code, 2 runs (107 atoms): 27 to 34 s each on one H100.", "r²SCAN+rVV10 points that relax a cluster (first steps chosen on PET-MAD-S v1.6.0, corrected to them), in the DFT code (107 atoms): 18 s on one H100.", "r²SCAN+rVV10 points that relax a cluster, with the search for lower states (first steps chosen on PET-MAD-S v1.6.0, corrected to them), in the DFT code, 3 runs (107 atoms): 57 to 63 s each on one H100.", "RPBE points that relax a cluster, with the search for lower states (first steps chosen on PET-MAD-S v1.6.0, corrected to them), in the DFT code, 2 runs (107 atoms): 41 to 42 s each on one H100.", "PBEsol points that relax a cluster, with the search for lower states (first steps chosen on PET-MAD-S v1.6.0, corrected to them), in the DFT code, 2 runs (107 atoms): 36 to 45 s each on one H100.", "r²SCAN+rVV10 single points of a cluster lifted off its slab, with the search for lower states, in the DFT code, 2 runs (3 atoms): 18 s each on one H100."]}